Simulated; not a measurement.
{"formula": "Sc3C2Br", "space_group": "P6_3/mmc", "property": "band gap", "method": {"name": "HSE06, without phonons or spin–orbit coupling, but for the values that name the coupling", "program": "dft", "known_error": "In our tests on 150 semiconductors to which it gave 1 to 4 eV, HSE06 missed the measured gap by 0.3 eV on average, and was up to about 1 eV too narrow in ionic ones."}, "values": {"band_gap_eV": 1.3, "gap_type": "indirect", "valence_top_at": "Γ", "conduction_bottom_at": "M", "least_direct_gap_eV": 1.37, "least_direct_gap_at": "M", "band_gap_with_spin_orbit_eV": 1.28}, "structure": {"cell": {"a": 3.431, "c": 18.541}, "sites": [["Sc", "2a", 0, 0, 0], ["Sc", "4f", "1/3", "2/3", 0.1319], ["C", "4f", "1/3", "2/3", 0.578], ["Br", "2b", 0, 0, 0.25]], "relaxed_in": "r²SCAN", "starting_structure": "a guess, made by putting other elements into another crystal's structure, and relaxing or resizing it with learned potentials"}, "ground_state": {"method": "r²SCAN", "program": "dft", "energy_above_hull_meV_per_atom": 0, "band_gap_eV": 0.85, "magnetic_order": "none"}, "notes_on_the_results": {"notes": ["The gap with spin–orbit coupling is HSE06's, less the 0.02 eV that the coupling takes from the gap in r²SCAN on this structure."]}, "run_times": {"this_property": ["HSE06 single point (12 atoms, 128 k-points): 27 s on 16 vCPUs (Intel Xeon).", "r²SCAN+SOC single point with band energies (12 atoms, 128 k-points, with a search for the band edges over many further k-points): 15 s on 16 vCPUs (Intel Xeon).", "Together these used 11 vCPU-minutes.", "Of these, the runs added for a study of the band edges with spin–orbit coupling (methods run: r²SCAN+SOC) used 4.0 vCPU-minutes.", "A calculation may also rest on runs that weren't added for it."]}}